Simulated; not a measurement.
{"formula": "Cu2CdSnS4", "space_group": "Pmn2_1", "property": "phonon spectrum", "method": {"name": "harmonic phonons by finite displacements in r²SCAN", "program": "The DFT code for the forces and phonopy 4.13 for the interpolation, with our own scripts for the force constants and sums", "known_error": "In our tests of r²SCAN on insulators without moments, the highest optical frequency at Γ, without any longitudinal shift, was typically 1.3% from the measured one (91 crystals) and the entropy at 298 K 1.2% (62), with nine in ten within about 6 and 4%, but one soft polar mode was 30% too low."}, "notes": ["The force constants are from frozen waves at 8 distinct wavevectors, on a superlattice that is at least 12 Å across.", "The LO–TO splitting is from Born charges and ε∞ found by perturbation theory with r²SCAN.", "The optical frequencies at Γ are without the shift of the longitudinal modes.", "The sums over the modes are given whether or not the crystal survives to each temperature, and leave out anharmonicity and thermal expansion.", "An instability between the calculated wavevectors could be missed, as could a weak one to a uniform strain.", "The Debye temperature is that of a Debye spectrum with the same mean frequency, and can lie far from the usual one, which rests on the sound waves.", "The dispersion's lines are in the reciprocal axes of the conventional cell, and run from Γ up to the wave that doubles the primitive cell. A point with * is interpolated, which is least sure for the lowest branches, and can make a real mode imaginary. At ζ = 0 the longitudinal modes have their shift for that direction.", "Wavevectors q are in the reciprocal axes of the conventional cell.", "The values leave out spin–orbit coupling.", "The remaining notes are on the crystal's structure and ground state.", "r²SCAN puts Cu's and Ag's filled d levels too high, so such a compound's gap is typically 0.6 to 1.1 eV too narrow, and can close."], "values": {"has_imaginary_modes": false, "highest_frequency_cm-1": 359, "optical_frequencies_at_gamma_cm-1": [44, 52, 56, 61, 66, 70, 72, 74, 75, 81, 86, 87, 94, 94, 125, 128, 128, 134, 140, 143, 144, 224, 225, 232, 242, 250, 251, 253, 255, 260, 271, 272, 274, 274, 274, 283, 283, 309, 313, 331, 331, 332, 333, 343, 355], "highest_longitudinal_frequency_at_gamma_cm-1": 359, "frequencies_at_zone_boundary_cm-1": {"q = (0, 1/2, 0)": [37, 44, 46, 50, 52, 57, 57, 62, 67, 68, 75, 80, 87, 89, 91, 92, 97, 103, 129, 133, 136, 141, 141, 144, 224, 231, 240, 242, 245, 251, 254, 258, 262, 267, 267, 270, 273, 274, 282, 282, 314, 314, 330, 332, 332, 336, 349, 357], "q = (0, 0, 1/2)": [41, 41, 44, 44, 58, 58, 59, 59, 69, 69, 70, 70, 84, 84, 84, 84, 113, 113, 137, 137, 141, 141, 142, 142, 226, 226, 244, 244, 250, 250, 258, 258, 261, 261, 273, 273, 277, 277, 279, 279, 313, 313, 331, 331, 337, 337, 347, 347], "q = (1/2, 0, 0)": [42, 42, 44, 44, 64, 64, 73, 73, 78, 78, 82, 82, 87, 87, 89, 89, 92, 92, 129, 129, 134, 134, 141, 141, 238, 238, 245, 245, 252, 252, 253, 253, 260, 260, 268, 268, 278, 278, 285, 285, 309, 309, 331, 331, 336, 336, 354, 354], "q = (0, 1/2, 1/2)": [52, 52, 57, 57, 58, 58, 61, 61, 68, 68, 74, 74, 77, 77, 78, 78, 123, 123, 130, 130, 141, 141, 143, 143, 230, 230, 247, 247, 252, 252, 255, 255, 259, 259, 267, 267, 274, 274, 282, 282, 317, 317, 330, 330, 335, 335, 349, 349], "q = (1/2, 1/2, 0)": [54, 54, 56, 56, 61, 61, 64, 64, 74, 74, 79, 79, 88, 88, 94, 94, 112, 112, 115, 115, 136, 136, 143, 143, 235, 235, 244, 244, 252, 252, 258, 258, 262, 262, 267, 267, 272, 272, 280, 280, 310, 310, 333, 333, 341, 341, 350, 350], "q = (1/2, 0, 1/2)": [54, 54, 57, 57, 61, 61, 67, 67, 69, 69, 76, 76, 85, 85, 87, 87, 118, 118, 123, 123, 138, 138, 143, 143, 240, 240, 246, 246, 253, 253, 255, 255, 261, 261, 267, 267, 274, 274, 281, 281, 311, 311, 334, 334, 336, 336, 349, 349], "q = (1/2, 1/2, 1/2)": [58, 58, 58, 58, 67, 67, 69, 69, 73, 73, 77, 77, 78, 78, 81, 81, 128, 128, 132, 132, 135, 135, 137, 137, 238, 238, 250, 250, 254, 254, 257, 257, 260, 260, 266, 266, 271, 271, 277, 277, 312, 312, 333, 333, 340, 340, 346, 346]}, "dispersion_cm-1": {"(ζ, 0, 0)": {"ζ = 0": [0, 0, 0, 44, 52, 56, 62, 65, 71, 72, 74, 75, 81, 86, 87, 94, 94, 125, 128, 128, 134, 140, 143, 144, 225, 232, 235, 242, 250, 251, 253, 257, 260, 271, 274, 274, 274, 279, 283, 283, 309, 313, 331, 331, 333, 343, 345, 355], "ζ = 1/4*": [22, 22, 49, 55, 58, 60, 62, 66, 69, 73, 76, 78, 82, 84, 90, 93, 93, 113, 127, 132, 133, 138, 142, 143, 232, 234, 240, 243, 251, 251, 254, 255, 260, 267, 269, 273, 276, 279, 284, 284, 309, 311, 330, 332, 334, 339, 350, 355], "ζ = 1/2": [42, 42, 44, 44, 64, 64, 73, 73, 78, 78, 82, 82, 87, 87, 89, 89, 92, 92, 129, 129, 134, 134, 141, 141, 238, 238, 245, 245, 252, 252, 253, 253, 260, 260, 268, 268, 278, 278, 285, 285, 309, 309, 331, 331, 336, 336, 354, 354]}, "(0, ζ, 0)": {"ζ = 0": [0, 0, 0, 44, 52, 56, 61, 66, 71, 72, 74, 75, 81, 86, 87, 94, 94, 125, 128, 128, 134, 139, 143, 144, 223, 225, 232, 245, 250, 251, 255, 260, 262, 271, 272, 274, 274, 275, 283, 287, 309, 315, 331, 332, 333, 333, 343, 359], "ζ = 1/4*": [24, 25, 45, 53, 54, 60, 61, 66, 66, 69, 73, 75, 76, 82, 89, 93, 93, 121, 127, 130, 136, 141, 142, 144, 224, 228, 236, 244, 247, 252, 253, 257, 263, 270, 271, 271, 273, 278, 279, 284, 311, 315, 330, 332, 332, 335, 346, 358], "ζ = 1/2": [37, 44, 46, 50, 52, 57, 57, 62, 67, 68, 75, 80, 87, 89, 91, 92, 97, 103, 129, 133, 136, 141, 141, 144, 224, 231, 240, 242, 245, 251, 254, 258, 262, 267, 267, 270, 273, 274, 282, 282, 314, 314, 330, 332, 332, 336, 349, 357]}, "(0, 0, ζ)": {"ζ = 0": [0, 0, 0, 44, 52, 56, 61, 65, 71, 72, 74, 75, 81, 86, 87, 94, 95, 125, 128, 128, 135, 139, 143, 144, 223, 225, 242, 244, 250, 253, 255, 260, 260, 271, 272, 274, 274, 274, 283, 285, 309, 313, 331, 331, 332, 335, 351, 355], "ζ = 1/4*": [25, 26, 45, 52, 55, 59, 60, 64, 69, 70, 71, 73, 77, 84, 85, 89, 89, 127, 134, 134, 136, 139, 141, 144, 224, 225, 243, 244, 250, 254, 256, 257, 260, 263, 274, 275, 275, 277, 281, 283, 309, 313, 331, 332, 334, 338, 346, 352], "ζ = 1/2": [41, 41, 44, 44, 58, 58, 59, 59, 69, 69, 70, 70, 84, 84, 84, 84, 113, 113, 137, 137, 141, 141, 142, 142, 226, 226, 244, 244, 250, 250, 258, 258, 261, 261, 273, 273, 277, 277, 279, 279, 313, 313, 331, 331, 337, 337, 347, 347]}}, "density_of_states": {"bin_width_cm-1": 20, "percent_of_modes": [0, 1, 9, 16, 9, 2, 9, 4, 0, 0, 0, 4, 14, 13, 3, 4, 8, 4]}, "mean_frequency_cm-1": 186, "mean_frequency_by_element_cm-1": {"Cu": 110, "Cd": 97, "Sn": 141, "S": 257}, "debye_temperature_of_the_mean_frequency_K": 356, "widest_gap_cm-1": 79, "branch_groups": [{"branches": 24, "range_cm-1": [0, 144], "kinetic_energy_percent": {"Cu": 45, "Cd": 22, "Sn": 20, "S": 13}}, {"branches": 16, "range_cm-1": [223, 287], "kinetic_energy_percent": {"S": 88}}, {"branches": 2, "range_cm-1": [309, 318], "kinetic_energy_percent": {"S": 98}}, {"branches": 6, "range_cm-1": [330, 359], "kinetic_energy_percent": {"S": 83, "Sn": 17}}], "zero_point_energy_meV_per_atom": 34.5, "vibrational_free_energy_meV_per_atom": {"50 K": 34, "100 K": 29, "200 K": 9, "298 K": -21, "600 K": -155, "1000 K": -392}, "vibrational_entropy_J_per_K_mol_atoms": {"50 K": 4.8, "100 K": 12.5, "200 K": 25.0, "298 K": 33.8, "600 K": 50.4, "1000 K": 63.0}, "isochoric_heat_capacity_J_per_K_mol_atoms": {"50 K": 7.9, "100 K": 14.6, "200 K": 20.9, "298 K": 22.9, "600 K": 24.4, "1000 K": 24.8}, "isochoric_specific_heat_at_298_K_J_per_g_K": 0.377, "mean_on_site_force_constant_N_per_m": {"Cu": 57, "Cd": 91, "Sn": 208, "S": 136}, "rms_displacement_along_one_axis_at_298_K_Å": {"Cu": 0.133, "Cd": 0.123, "Sn": 0.097, "S": 0.104}, "rms_displacement_along_one_axis_at_0_K_Å": {"Cu": 0.055, "Cd": 0.046, "Sn": 0.039, "S": 0.052}, "rms_displacement_by_axis_at_298_K_Å": {"Cu": {"a": 0.135, "b": 0.134, "c": 0.129}, "Cd": {"a": 0.121, "b": 0.127, "c": 0.122}, "Sn": {"a": 0.099, "b": 0.098, "c": 0.095}, "S": {"a": 0.106, "b": 0.104, "c": 0.101}}}, "structure": {"cell": {"a": 7.853, "b": 6.719, "c": 6.43}, "sites": [["Cu", "4b", 0.2504, 0.1677, 0], ["Cd", "2a", 0, 0.3335, 0.5015], ["Sn", "2a", 0, 0.6737, 0.9994], ["S", "2a", 0, 0.3235, 0.8981], ["S", "2a", 0, 0.6951, 0.3787], ["S", "4b", 0.257, 0.1477, 0.3573]], "relaxed_in": "r²SCAN", "starting_structure": "a guess, made by putting other elements into a known structure and scaling its cell"}, "ground_state": {"method": "r²SCAN", "program": "dft", "energy_above_hull_meV_per_atom": 9, "magnetic_order": "none"}, "notes_on_the_results": {"notes": ["The zone's boundary is listed only where a wave doubles the cell. The softest mode there has 33% of its kinetic energy on Cu, 29% on Cd, 23% on S and 16% on Sn, and moves the atoms mostly along a."]}, "run_times": {"this_property": ["r²SCAN single point, 119 runs: from 18 s (16 atoms, 192 k-points) to 90 s (32 atoms, 96 k-points) on 16 vCPUs, summing to 1.7 h.", "r²SCAN DFPT permittivity and Born charges with their ground state (16 atoms, 120 k-points, further k-points of its own for the field's response): 2.6 min on 16 vCPUs (AMD EPYC).", "phonopy, phonon spectrum and thermal properties from given force constants (16 atoms): 4 s on 4 vCPUs (Intel Xeon).", "phonopy, phonon density of states from given force constants (16 atoms): 2 s on 4 vCPUs (Intel Xeon).", "phonopy, phonon dispersion from given force constants (16 atoms): 1 s on 4 vCPUs (Intel Xeon).", "Together these used 27 vCPU-hours."]}}